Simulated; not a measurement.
{"series": "Reactions with (CH3)2NNH2 in the gas: protolysis, by its H–CH3N(CH3)NH, at a precursor's C2H5", "what_changes": "the precursor, which may be a fragment of one or the product of its earlier exchanges, and may never have been made", "about": "These values are gathered from the members' own records, and the series may have further members that aren't given here. A pair of members is compared in the methods that have both. The methods disagree on it if two put it in opposite orders, each by more than any stated margin, and it's otherwise too close to tell if one is within that margin. Signs are counted likewise. A percentage is null where the mean size is within the margin. Agreement between methods doesn't show that they're right.", "quantities": [{"quantity": "the reaction's enthalpy at 298 K, in kJ/mol", "methods_and_checks": ["Single points in def2-TZVPD in PySCF, on ωB97X-D3(BJ) structures (or in a few cases ωB97X-V's) that the learned potential OrbMol-v2 proposed, with harmonic thermal terms. Each is one reaction of free molecules in the gas, which was listed by rule, and the pair may react faster in another way. Against measurements on small molecules, ωB97M-V missed three of our five marks. Its reaction enthalpies are off by 7 kJ/mol on average (8%) in 27 cases with no transition metal, which passed, and by 20 (24%) in 14 with one, which missed. Its 16 rates of abstraction are off threefold on average, which passed. Its 12 other rates are off twentyfold, and their changes between like cases by 106%, which missed. The worst are its only two of transition metals: Ti(NMe2)4 with NH3 is ten million times too slow, for no known reason, and Fe(CO)4 with H2, which changes spin, 20,000 times too fast. Its 20 activation energies are off by 7 kJ/mol (42%), which missed. In that order CCSD(T), which lacks that Ti case, is off by 6%, 16%, elevenfold, eightfold and 21%. Four more cases have no calculated rate. Nearly all the rates are of silanes and germanes, and none is of Mo, W, Ru, Rh or Ir, nor of an exchange between centres, a silylation, an addition to an oxo or a transfer of O."], "members": [{"member": "Ru(C2H5)Cp(CO)2 + (CH3)2NNH2 → Ru(CH3N(CH3)NH)Cp(CO)2 + C2H6 (Cp is cyclopentadienyl, C5H5)", "note": "Its own record has doubts.", "ωB97M-V": 8.8, "PW6B95-D3(BJ)": -4.0, "PBE0-D3(BJ)": -0.4, "r²SCAN-D4": -16.9}, {"member": "Zn(C2H5)2 + (CH3)2NNH2 → Zn(CH3N(CH3)NH)(C2H5) + C2H6", "ωB97M-V": -50.3, "PW6B95-D3(BJ)": -51.1, "PBE0-D3(BJ)": -48.1, "r²SCAN-D4": -53.6}], "agreement": {"margin": 4.0, "all methods": {"on_each_member's_sign": {"agree": 1, "disagree": 1}, "on_each_pair's_order": {"agree": 1, "disagree": 0}}, "PW6B95-D3(BJ) against ωB97M-V": {"on_each_member's_sign": {"agree": 1, "disagree": 0, "too_close_to_tell": 1}, "on_each_pair's_order": {"agree": 1, "disagree": 0}, "mean_difference": -6.8, "mean_absolute_difference_as_percent_of_the_mean_size": 23.0, "mean_absolute_difference_in_changes_between_members_as_percent_of_their_mean_size": 20.3}, "PBE0-D3(BJ) against ωB97M-V": {"on_each_member's_sign": {"agree": 1, "disagree": 0, "too_close_to_tell": 1}, "on_each_pair's_order": {"agree": 1, "disagree": 0}, "mean_difference": -3.5, "mean_absolute_difference_as_percent_of_the_mean_size": 19.3, "mean_absolute_difference_in_changes_between_members_as_percent_of_their_mean_size": 19.3}, "r²SCAN-D4 against ωB97M-V": {"on_each_member's_sign": {"agree": 1, "disagree": 1}, "on_each_pair's_order": {"agree": 1, "disagree": 0}, "mean_difference": -14.5, "mean_absolute_difference_as_percent_of_the_mean_size": 49.1, "mean_absolute_difference_in_changes_between_members_as_percent_of_their_mean_size": 37.9}}}]}